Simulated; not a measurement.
{"series": "Solutes and the host's own atoms diffusing along the Σ11 (113)[1-10] symmetric tilt boundary of Al (fcc)", "what_changes": "the moving element", "about": "These values are gathered from the members' own records, and the series may have further members that aren't given here. A pair of members is compared in the methods that have both. The methods disagree on it if two put it in opposite orders, each by more than any stated margin, and it's otherwise too close to tell if one is within that margin. Signs are counted likewise. A percentage is null where the mean size is within the margin. Agreement between methods doesn't show that they're right.", "quantities": [{"quantity": "activation energy in the easiest direction, in eV", "methods_and_checks": ["r²SCAN forms and saddles in the DFT code, from a learned potential's search, with the other methods as single points on those structures, scaled to their own lattices. They're at 0 K, with one defect in a small periodic cell. Each activation energy counts from the lowest state in its own cell, so a boundary that binds the mover can have a higher one than the crystal and still carry more. H, B, C, N and O were made to travel only as interstitials. This sort missed its lab check, of activation energies in metals. Differences between guests in one metal were off by 0.41 eV, or 148% of their measured size. Differences between metals' self-diffusion were off by 0.50 eV, or 54% of their measured size. Most guests' measurements are of the triple product, which includes segregation, and were compared with the route's top over the guest in the perfect crystal. The median of three of our higher-energy boundaries stood for a polycrystal. Each was taken in its easiest direction, though a real polycrystal needs the harder ones too."], "members": [{"member": "H", "r²SCAN": 0.2, "PBEsol": 0.08, "RPBE": 0.17}, {"member": "B", "r²SCAN": 0.87, "PBEsol": 0.76, "RPBE": 0.67}, {"member": "N", "r²SCAN": 0.7, "PBEsol": 0.61, "RPBE": 0.66}, {"member": "O", "r²SCAN": 0.75, "PBEsol": 0.69, "RPBE": 0.64}, {"member": "F", "r²SCAN": 0.94, "PBEsol": 0.68, "RPBE": 0.8}, {"member": "Mg", "r²SCAN": 1.12, "PBEsol": 1.01, "RPBE": 0.92}, {"member": "Al's own atoms", "r²SCAN": 0.91, "PBEsol": 0.88, "RPBE": 0.77}, {"member": "Si", "r²SCAN": 1.0, "PBEsol": 0.96, "RPBE": 0.84}, {"member": "P", "r²SCAN": 1.0, "PBEsol": 1.04, "RPBE": 0.85}, {"member": "S", "r²SCAN": 0.9, "PBEsol": 0.85, "RPBE": 0.75}, {"member": "Ti", "r²SCAN": 1.73, "PBEsol": 1.74, "RPBE": 1.57}, {"member": "Ni", "r²SCAN": 1.41, "PBEsol": 1.36, "RPBE": 1.18}, {"member": "Cu", "r²SCAN": 1.07, "PBEsol": 1.05, "RPBE": 0.91}, {"member": "Zn", "r²SCAN": 0.99, "PBEsol": 0.93, "RPBE": 0.79}, {"member": "Ga", "r²SCAN": 0.97, "PBEsol": 0.89, "RPBE": 0.77}, {"member": "Zr", "r²SCAN": 1.52, "PBEsol": 1.55, "RPBE": 1.4}, {"member": "Ru", "note": "For Ru as an interstitial, or on a site beside an interstitial Al atom, at the boundary: in this narrow cell it can travel through its periodic image, by a closed row of displaced atoms or by leaving a part of itself behind, which is no lone defect's route. Such forms, and the hops whose proposed paths do so, were set aside. ", "r²SCAN": 1.76, "PBEsol": 1.59, "RPBE": 1.51}], "agreement": {"margin": 0.05, "all methods": {"on_each_member's_sign": {"agree": 17, "disagree": 0}, "on_each_pair's_order": {"agree": 106, "disagree": 1, "too_close_to_tell": 29}}, "PBEsol against r²SCAN": {"on_each_member's_sign": {"agree": 17, "disagree": 0}, "on_each_pair's_order": {"agree": 111, "disagree": 1, "too_close_to_tell": 24}, "mean_difference": -0.0688, "mean_absolute_difference_as_percent_of_the_mean_size": 7.5, "mean_absolute_difference_in_changes_between_members_as_percent_of_their_mean_size": 19.5}, "RPBE against r²SCAN": {"on_each_member's_sign": {"agree": 17, "disagree": 0}, "on_each_pair's_order": {"agree": 112, "disagree": 0, "too_close_to_tell": 24}, "mean_difference": -0.155, "mean_absolute_difference_as_percent_of_the_mean_size": 14.8, "mean_absolute_difference_in_changes_between_members_as_percent_of_their_mean_size": 15.7}}}, {"quantity": "segregation energy of the lowest state, in eV (negative where it's bound)", "methods_and_checks": [{"for": ["H", "B", "N", "O", "F", "Mg", "Si", "P", "S", "Ni", "Cu", "Zn", "Ga", "Ru"], "about": "r²SCAN forms and saddles in the DFT code, from a learned potential's search, with the other methods as single points on those structures, scaled to their own lattices. They're at 0 K, with one defect in a small periodic cell. Each activation energy counts from the lowest state in its own cell, so a boundary that binds the mover can have a higher one than the crystal and still carry more. H, B, C, N and O were made to travel only as interstitials. This sort missed its lab check, of activation energies in metals. Differences between guests in one metal were off by 0.41 eV, or 148% of their measured size. Differences between metals' self-diffusion were off by 0.50 eV, or 54% of their measured size. Most guests' measurements are of the triple product, which includes segregation, and were compared with the route's top over the guest in the perfect crystal. The median of three of our higher-energy boundaries stood for a polycrystal. Each was taken in its easiest direction, though a real polycrystal needs the harder ones too."}, {"for": ["Ti", "Zr"], "about": "r²SCAN forms and saddles in the DFT code, from a learned potential's search, with the other methods as single points on those structures, scaled to their own lattices. They're at 0 K, with one defect in a small periodic cell. Each activation energy counts from the lowest state in its own cell, so a boundary that binds the mover can have a higher one than the crystal and still carry more. H, B, C, N and O were made to travel only as interstitials. This sort missed its lab check, of activation energies in metals. Differences between guests in one metal were off by 0.41 eV, or 148% of their measured size. Differences between metals' self-diffusion were off by 0.50 eV, or 54% of their measured size. Most guests' measurements are of the triple product, which includes segregation, and were compared with the route's top over the guest in the perfect crystal. The median of three of our higher-energy boundaries stood for a polycrystal. Each was taken in its easiest direction, though a real polycrystal needs the harder ones too. The perfect crystal's energy, from which a segregation energy counts, is corrected to a cell of 256 sites, by r²SCAN's change there, in every method. Ti in Al still feels its images in these cells. "}], "members": [{"member": "H", "r²SCAN": -0.25, "PBEsol": -0.15, "RPBE": -0.17}, {"member": "B", "r²SCAN": -0.73, "PBEsol": -0.57, "RPBE": -0.5}, {"member": "N", "r²SCAN": -0.16, "PBEsol": -0.11, "RPBE": -0.12}, {"member": "O", "r²SCAN": -0.11, "PBEsol": -0.08, "RPBE": -0.09}, {"member": "F", "r²SCAN": -0.56, "PBEsol": -0.46, "RPBE": -0.47}, {"member": "Mg", "r²SCAN": -0.14, "PBEsol": -0.13, "RPBE": -0.13}, {"member": "Si", "r²SCAN": -0.16, "PBEsol": -0.11, "RPBE": -0.11}, {"member": "P", "r²SCAN": -0.34, "PBEsol": -0.24, "RPBE": -0.26}, {"member": "S", "r²SCAN": -0.63, "PBEsol": -0.43, "RPBE": -0.44}, {"member": "Ti", "r²SCAN": -0.09, "PBEsol": -0.05, "RPBE": -0.05}, {"member": "Ni", "r²SCAN": -0.32, "PBEsol": -0.41, "RPBE": -0.29}, {"member": "Cu", "r²SCAN": -0.05, "PBEsol": -0.06, "RPBE": -0.05}, {"member": "Zn", "r²SCAN": -0.07, "PBEsol": -0.07, "RPBE": -0.06}, {"member": "Ga", "r²SCAN": -0.14, "PBEsol": -0.1, "RPBE": -0.1}, {"member": "Zr", "r²SCAN": -0.33, "PBEsol": -0.21, "RPBE": -0.2}, {"member": "Ru", "note": "For Ru as an interstitial, or on a site beside an interstitial Al atom, at the boundary: in this narrow cell it can travel through its periodic image, by a closed row of displaced atoms or by leaving a part of itself behind, which is no lone defect's route. Such forms, and the hops whose proposed paths do so, were set aside. ", "r²SCAN": 0.09, "PBEsol": 0.09, "RPBE": 0.08}], "agreement": {"margin": 0.05, "all methods": {"on_each_member's_sign": {"agree": 14, "disagree": 0, "too_close_to_tell": 2}, "on_each_pair's_order": {"agree": 84, "disagree": 0, "too_close_to_tell": 36}}, "PBEsol against r²SCAN": {"on_each_member's_sign": {"agree": 14, "disagree": 0, "too_close_to_tell": 2}, "on_each_pair's_order": {"agree": 86, "disagree": 0, "too_close_to_tell": 34}, "mean_difference": 0.0563, "mean_absolute_difference_as_percent_of_the_mean_size": 26.4, "mean_absolute_difference_in_changes_between_members_as_percent_of_their_mean_size": 32.4}, "RPBE against r²SCAN": {"on_each_member's_sign": {"agree": 14, "disagree": 0, "too_close_to_tell": 2}, "on_each_pair's_order": {"agree": 91, "disagree": 0, "too_close_to_tell": 29}, "mean_difference": 0.0644, "mean_absolute_difference_as_percent_of_the_mean_size": 25.2, "mean_absolute_difference_in_changes_between_members_as_percent_of_their_mean_size": 29.1}}}, {"quantity": "activation energy in the easiest direction less the perfect crystal's, in eV", "methods_and_checks": ["r²SCAN forms and saddles in the DFT code, from a learned potential's search, with the other methods as single points on those structures, scaled to their own lattices. They're at 0 K, with one defect in a small periodic cell. Each activation energy counts from the lowest state in its own cell, so a boundary that binds the mover can have a higher one than the crystal and still carry more. H, B, C, N and O were made to travel only as interstitials. This sort missed its lab check, of activation energies in metals. Differences between guests in one metal were off by 0.41 eV, or 148% of their measured size. Differences between metals' self-diffusion were off by 0.50 eV, or 54% of their measured size. Most guests' measurements are of the triple product, which includes segregation, and were compared with the route's top over the guest in the perfect crystal. The median of three of our higher-energy boundaries stood for a polycrystal. Each was taken in its easiest direction, though a real polycrystal needs the harder ones too."], "members": [{"member": "H", "r²SCAN": -0.01, "PBEsol": -0.09, "RPBE": -0.01}, {"member": "B", "r²SCAN": -0.15, "PBEsol": -0.13, "RPBE": -0.17}, {"member": "N", "r²SCAN": -0.36, "PBEsol": -0.29, "RPBE": -0.26}, {"member": "O", "r²SCAN": -0.49, "PBEsol": -0.35, "RPBE": -0.37}, {"member": "F", "r²SCAN": 0.08, "PBEsol": 0.05, "RPBE": 0.08}, {"member": "Mg", "r²SCAN": -0.32, "PBEsol": -0.32, "RPBE": -0.27}, {"member": "Al's own atoms", "r²SCAN": -0.6, "PBEsol": -0.51, "RPBE": -0.47}, {"member": "Si", "r²SCAN": -0.35, "PBEsol": -0.32, "RPBE": -0.27}, {"member": "P", "r²SCAN": -0.23, "PBEsol": -0.11, "RPBE": -0.16}, {"member": "S", "r²SCAN": 0.0, "PBEsol": -0.08, "RPBE": 0.0}, {"member": "Ti", "r²SCAN": -0.59, "PBEsol": -0.52, "RPBE": -0.49}, {"member": "Ni", "r²SCAN": -0.34, "PBEsol": -0.27, "RPBE": -0.26}, {"member": "Cu", "r²SCAN": -0.31, "PBEsol": -0.29, "RPBE": -0.23}, {"member": "Zn", "r²SCAN": -0.42, "PBEsol": -0.36, "RPBE": -0.38}, {"member": "Ga", "r²SCAN": -0.44, "PBEsol": -0.43, "RPBE": -0.39}, {"member": "Zr", "r²SCAN": -0.39, "PBEsol": -0.4, "RPBE": -0.37}, {"member": "Ru", "note": "For Ru as an interstitial, or on a site beside an interstitial Al atom, at the boundary: in this narrow cell it can travel through its periodic image, by a closed row of displaced atoms or by leaving a part of itself behind, which is no lone defect's route. Such forms, and the hops whose proposed paths do so, were set aside. ", "r²SCAN": -1.08, "PBEsol": -1.07, "RPBE": -0.88}], "agreement": {"margin": 0.05, "all methods": {"on_each_member's_sign": {"agree": 14, "disagree": 0, "too_close_to_tell": 3}, "on_each_pair's_order": {"agree": 106, "disagree": 0, "too_close_to_tell": 30}}, "PBEsol against r²SCAN": {"on_each_member's_sign": {"agree": 14, "disagree": 0, "too_close_to_tell": 3}, "on_each_pair's_order": {"agree": 106, "disagree": 0, "too_close_to_tell": 30}, "mean_difference": 0.03, "mean_absolute_difference_as_percent_of_the_mean_size": 14.8, "mean_absolute_difference_in_changes_between_members_as_percent_of_their_mean_size": 24.3}, "RPBE against r²SCAN": {"on_each_member's_sign": {"agree": 15, "disagree": 0, "too_close_to_tell": 2}, "on_each_pair's_order": {"agree": 114, "disagree": 0, "too_close_to_tell": 22}, "mean_difference": 0.0647, "mean_absolute_difference_as_percent_of_the_mean_size": 18.5, "mean_absolute_difference_in_changes_between_members_as_percent_of_their_mean_size": 22.1}}}, {"quantity": "activation energy of that mover's dilute flux in the easiest direction less the perfect crystal's, in eV (with the segregation energy counted)", "methods_and_checks": [{"for": ["H", "B", "N", "O", "F", "Mg", "Si", "P", "S", "Ni", "Cu", "Zn", "Ga", "Ru"], "about": "r²SCAN forms and saddles in the DFT code, from a learned potential's search, with the other methods as single points on those structures, scaled to their own lattices. They're at 0 K, with one defect in a small periodic cell. Each activation energy counts from the lowest state in its own cell, so a boundary that binds the mover can have a higher one than the crystal and still carry more. H, B, C, N and O were made to travel only as interstitials. This sort missed its lab check, of activation energies in metals. Differences between guests in one metal were off by 0.41 eV, or 148% of their measured size. Differences between metals' self-diffusion were off by 0.50 eV, or 54% of their measured size. Most guests' measurements are of the triple product, which includes segregation, and were compared with the route's top over the guest in the perfect crystal. The median of three of our higher-energy boundaries stood for a polycrystal. Each was taken in its easiest direction, though a real polycrystal needs the harder ones too."}, {"for": ["Ti", "Zr"], "about": "r²SCAN forms and saddles in the DFT code, from a learned potential's search, with the other methods as single points on those structures, scaled to their own lattices. They're at 0 K, with one defect in a small periodic cell. Each activation energy counts from the lowest state in its own cell, so a boundary that binds the mover can have a higher one than the crystal and still carry more. H, B, C, N and O were made to travel only as interstitials. This sort missed its lab check, of activation energies in metals. Differences between guests in one metal were off by 0.41 eV, or 148% of their measured size. Differences between metals' self-diffusion were off by 0.50 eV, or 54% of their measured size. Most guests' measurements are of the triple product, which includes segregation, and were compared with the route's top over the guest in the perfect crystal. The median of three of our higher-energy boundaries stood for a polycrystal. Each was taken in its easiest direction, though a real polycrystal needs the harder ones too. The perfect crystal's energy, from which a segregation energy counts, is corrected to a cell of 256 sites, by r²SCAN's change there, in every method. Ti in Al still feels its images in these cells. "}], "members": [{"member": "H", "r²SCAN": -0.26, "PBEsol": -0.24, "RPBE": -0.18}, {"member": "B", "r²SCAN": -0.88, "PBEsol": -0.7, "RPBE": -0.67}, {"member": "N", "r²SCAN": -0.52, "PBEsol": -0.4, "RPBE": -0.38}, {"member": "O", "r²SCAN": -0.6, "PBEsol": -0.43, "RPBE": -0.46}, {"member": "F", "r²SCAN": -0.49, "PBEsol": -0.41, "RPBE": -0.39}, {"member": "Mg", "r²SCAN": -0.46, "PBEsol": -0.45, "RPBE": -0.39}, {"member": "Si", "r²SCAN": -0.51, "PBEsol": -0.43, "RPBE": -0.38}, {"member": "P", "r²SCAN": -0.57, "PBEsol": -0.35, "RPBE": -0.42}, {"member": "S", "r²SCAN": -0.63, "PBEsol": -0.51, "RPBE": -0.45}, {"member": "Ti", "r²SCAN": -0.68, "PBEsol": -0.58, "RPBE": -0.54}, {"member": "Ni", "r²SCAN": -0.66, "PBEsol": -0.68, "RPBE": -0.55}, {"member": "Cu", "r²SCAN": -0.36, "PBEsol": -0.35, "RPBE": -0.29}, {"member": "Zn", "r²SCAN": -0.49, "PBEsol": -0.42, "RPBE": -0.44}, {"member": "Ga", "r²SCAN": -0.58, "PBEsol": -0.54, "RPBE": -0.49}, {"member": "Zr", "r²SCAN": -0.72, "PBEsol": -0.61, "RPBE": -0.57}, {"member": "Ru", "note": "For Ru as an interstitial, or on a site beside an interstitial Al atom, at the boundary: in this narrow cell it can travel through its periodic image, by a closed row of displaced atoms or by leaving a part of itself behind, which is no lone defect's route. Such forms, and the hops whose proposed paths do so, were set aside. ", "r²SCAN": -0.99, "PBEsol": -0.99, "RPBE": -0.8}], "agreement": {"margin": 0.05, "all methods": {"on_each_member's_sign": {"agree": 16, "disagree": 0}, "on_each_pair's_order": {"agree": 83, "disagree": 5, "too_close_to_tell": 32}}, "PBEsol against r²SCAN": {"on_each_member's_sign": {"agree": 16, "disagree": 0}, "on_each_pair's_order": {"agree": 86, "disagree": 5, "too_close_to_tell": 29}, "mean_difference": 0.0819, "mean_absolute_difference_as_percent_of_the_mean_size": 14.4, "mean_absolute_difference_in_changes_between_members_as_percent_of_their_mean_size": 40.4}, "RPBE against r²SCAN": {"on_each_member's_sign": {"agree": 16, "disagree": 0}, "on_each_pair's_order": {"agree": 90, "disagree": 0, "too_close_to_tell": 30}, "mean_difference": 0.125, "mean_absolute_difference_as_percent_of_the_mean_size": 21.3, "mean_absolute_difference_in_changes_between_members_as_percent_of_their_mean_size": 26.8}}}]}